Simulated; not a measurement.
{"formula": "Cs2NaAsS4", "space_group": "C2/m", "property": "effective masses", "method": {"name": "r²SCAN+rVV10 without spin–orbit coupling or phonons, as the bare bands' conductivity masses, averaged over each edge's carriers at 300 K", "program": "The DFT code and BoltzTraP2 26.3.1", "known_error": "In our tests against HSE06 with spin–orbit coupling, r²SCAN's mean masses were 8% off for the electrons of 12 semiconductors and 13% off for the holes of nine, which were mostly too light."}, "notes": ["A carrier's mass is the harmonic mean over directions.", "The distance to the next band is the least at one k-point, among the states within 0.1 eV of the edge.", "The remaining notes are on the crystal's structure and ground state.", "The gap in r²SCAN+rVV10 is typically 20 to 30% too narrow, by our tests."], "structure": {"cell": {"a": 12.715, "b": 7.121, "c": 11.745, "beta": 111.26}, "sites": [["Cs", "4i", 0.0278, 1, 0.3139], ["Cs", "4i", 0.3234, 1, 0.9054], ["Na", "4i", 0.3451, 1, 0.5678], ["As", "4i", 0.3121, 1, 0.2631], ["S", "4i", 0.165, 1, 0.0974], ["S", "4i", 0.4659, 1, 0.2222], ["S", "8j", 0.1884, 0.2531, 0.6269]], "relaxed_in": "r²SCAN+rVV10", "starting_structure": "a guess, made by putting other elements into another crystal's structure, and relaxing or resizing it with learned potentials"}, "values": {"electron_mass_mₑ": 1.1, "electron_masses_by_direction_mₑ": {"along b": 0.45, "at 2° from the normal to the bc plane": 2.9, "at 2° from c": 5.4}, "electron_density_of_states_mass_mₑ": 2.0, "effective_density_of_conduction_states_at_300_K_per_cm3": 7e+19, "conduction_bottom_at": "Γ", "distance_to_the_next_conduction_band_eV": 0.01, "hole_mass_mₑ": 1.9, "hole_masses_by_direction_mₑ": {"along b": 0.69, "at 13° from [10−1]": 9.5, "at 8° from [101]": 19}, "hole_density_of_states_mass_mₑ": 3.4, "effective_density_of_valence_states_at_300_K_per_cm3": 1.6e+20, "valence_top_at": "Γ", "distance_to_the_next_valence_band_eV": 0.05}, "ground_state": {"method": "r²SCAN+rVV10", "program": "dft", "energy_above_hull_meV_per_atom": 10, "magnetic_order": "none"}, "notes_on_the_results": {"notes": ["The remaining notes are on the crystal's structure and ground state.", "The crystal's relaxation began in space group P-1 with 16 atoms in the primitive cell, and ended within 0.03 Å of the higher symmetry of space group C2/m."]}, "run_times": {"this_property": ["r²SCAN+rVV10 single point with band energies, 7 runs (16 atoms, 24 k-points): from 5 s (bands at 1 k-point) to 33 s (bands at 320 k-points) on 16 vCPUs, summing to 2.1 min.", "BoltzTraP2, band interpolation and Boltzmann transport (16 atoms, 8 bands, 607 irreducible k-points): 24 s on 4 vCPUs (Intel Xeon).", "Together these used 36 vCPU-minutes."]}}